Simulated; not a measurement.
{"material": "P6₃/mmc Ti₂AlC(0001) on I4/mcm AgAuF₄(110)", "family": "metals on semiconductors and insulators", "design": {"substrate": "AgAuF4", "film": "Ti2AlC", "fit": 1}, "method": "One abrupt interface between two stoichiometric slabs in vacuum, at 0 K, with the film strained to the substrate. Indices are on the axes of each space group's standard setting. Each crystal was relaxed beforehand in r²SCAN+rVV10 in VASP. The learned potential PET-MAD ranked its faces and endings, and with D3 chose the arrangement, and but for magnetic metals and some other magnets set the film's thinning and inner displacements and each slab's far face, which DFT holds as they are. r²SCAN+rVV10 in our DFT code (PAW, 480 eV, dipole correction) relaxed up to 6 Å on each side of the interface, and the same atoms of each slab alone, for up to three pairs of endings. The values are those of the pair with the highest work of separation less the cost of its two cuts, which is the potential's less what the bare slabs gain in DFT. Band edges are those of the unstrained bulk crystals in HSE06, plus any spin–orbit shift from r²SCAN in VASP, lined up by the atoms' potentials in each slab's middle, and followed to the interface along any field there.", "check_against_measurements": {"summary": "The barriers were compared with published measurements on 249 pairs, whatever face was measured and with a pair's two barriers related by its measured gap, and were 0.45 eV off for electrons and 0.53 for holes (root mean square), with the largest misses on wide gaps. Their differences between two substrates under one metal beat predicting none, though for electrons only narrowly without the gaps of over 5 eV, but those between two metals on one substrate didn't: they were 0.44 eV off against 0.38, though 70% of those measured at 0.2 eV or more had the right sign. The works were compared with those of 62 pairs, mostly from liquid drops on ceramics or glass and then raised by 28% (the median by which the solid metals' calculated surface energies exceed their liquids' measured surface tensions), and were 0.76 J/m² too high on average, most of all on nitrides, SiC and diamond, and their differences were worse than predicting none (1.04 against 0.54 J/m²). The dipole is unchecked. Where two metals' barriers were calculated to differ by 0.65 eV or more, the measured difference was typically a third of that, so a ranking of metals is the calculation's, and may not hold in real contacts. The 25 electron barriers that were calculated at 0.6 eV or less, with 1.5 eV or more for holes, were 0.5 eV too low on average. About a fifth of the library was added after this comparison: most of its magnets, ordered alloys and semimetals, every crystal of over 24 atoms, and those with Pr, Nd or a noble gas. Eleven electron barriers with those metals, seven of them Cr's, were then 0.77 eV off, or 0.43 without Cr on BN, which was 2.2 eV too low. Three more were stopped unfinished.", "properties": {"electron barrier": {"bar": "missed, with an error in a change of substrate of 0.63 eV, against a bar of 0.40 and 1.31 for predicting no change", "least_change_taken_as_resolved": "0.65 eV"}, "hole barrier": {"bar": "missed, with an error in a change of substrate of 0.80 eV, against a bar of 0.40 and 1.71 for predicting no change", "least_change_taken_as_resolved": "0.8 eV"}}, "failed": {"a barrier's change between two metals on one substrate": "an error of 0.44 eV, against a bar of 0.40 and 0.38 for predicting no change", "work of separation": "an error in a change of 1.04 J/m², against a bar of 0.45 and 0.54 for predicting no change"}}, "known_limit": "Against measurements of liquid metals on crystals with a gap, this method's works of separation did worse than predicting no change. They are those of ideal, clean faces, and can be many times the measured ones, above all on diamond, SiC and nitrides. Our DFT code often warns that a k-mesh, which is shifted off Γ, lacks the crystal's symmetry. For 107 bulk crystals with that warning, the HSE06 gaps were within 0.1 eV of VASP's. Its effect on the slabs is untested.", "warnings": ["Nothing tests how far the two crystals would react in time, or whether this interface could be grown. Other faces, endings or oxygen contents can give very different values."], "caution": "Some of these results are doubtful; see the notes after them.", "substrate": {"formula": "AgAuF4", "space_group": "I4/mcm", "lattice_lengths_A": [5.623, 5.623, 10.803], "face": "(110)", "cells_in_the_ending": 1, "outer_planes_before_relaxing": "Ag, F₂ at 0.6 Å, Au₂F₄ at 2.0 Å (the cut goes through a plane of Ag₂, and leaves it partly filled, with Ag)", "on_the_relaxed_bare_face": "each element's outermost atom lies at a depth of 0.0 Å for Ag, 0.2 Å for F and 1.6 Å for Au", "hse06_gap_eV": 2.3, "r2scan_rvv10_gap_without_spin_orbit_coupling_eV": 1.03, "spin_orbit_coupling_included": true, "bare_ionisation_energy_eV": 6.84, "bare_electron_affinity_eV": 4.54}, "film": {"formula": "Ti2AlC", "space_group": "P6_3/mmc", "lattice_lengths_A": [3.052, 3.052, 13.682], "face": "(0001)", "cells_in_the_ending": 1, "outer_planes_before_relaxing": "Ti, C at 1.1 Å, Ti at 2.3 Å", "on_the_relaxed_bare_face": "each element's outermost atom lies at a depth of 0.0 Å for Ti, 1.1 Å for C and 4.6 Å for Al", "note": "The lattice lengths are the unstrained crystal's, and the bare levels the strained film's.", "bare_work_function_eV": 4.79}, "fit": "11 cells of Ti₂AlC(0001) on 2 of AgAuF₄(110), with [5-4-10] along [1-10], in 85.9 Å² and 232 atoms; the film is strained by +1.0% and −4.2% in the plane and +1.0% along its normal", "values": {"electron_barrier_eV": 1.32, "hole_barrier_eV": 0.99, "work_of_separation_J_per_m2": 7.15, "shortest_distance_across_A": 2.03, "interface_dipole_eV": -1.07}, "standard_errors": {}, "definitions": {"electron_barrier_eV": "The substrate's conduction edge less the Fermi level.", "hole_barrier_eV": "The Fermi level less the substrate's valence edge.", "work_of_separation_J_per_m2": "The energy to part the interface into two relaxed slabs, with the film still strained.", "shortest_distance_across_A": "The shortest distance between an atom of the substrate and one of the film.", "interface_dipole_eV": "How far joining raises the film's levels against the substrate's, from where a common vacuum level puts them."}, "search": ["the learned potential PET-MAD, with D3's dispersion, relaxed 32 placings of 2 pairs of endings, and has a work of separation of 7.29 J/m² for this one", "AgAuF₄ ends, before relaxing and in one cell of its face, in Ag, F₂ at 0.6 Å, Au₂F₄ at 2.0 Å (the cut goes through a plane of Ag₂, and leaves it partly filled, with Ag)", "Ti₂AlC ends, before relaxing and in one cell of its face, in Ti, C at 1.1 Å, Ti at 2.3 Å"], "other_endings": [], "bonding": "shortest distance across 2.03 Å (Ti–F, the film's atom first); contacts within 1.17 times their covalent radii and 0.7 Å of both atoms' shortest: Ti–F 27.9 per nm² at 2.03–2.16 Å, Ti–Au 3.5 per nm² at 2.67–2.70 Å, Ti–Ag 2.3 per nm² at 2.73–2.78 Å", "structure": {"cell_A": [[4.715, 6.404, 0.0], [-8.7, 6.404, 0.0], [0.0, 0.0, 50.4]], "symbols": "Ag F F Au Au F F F F F F Ag Ag F F Au Au F F F F F F Ag Ag F F Au Au F F F F F F Ag Ag F F Au Au F F F F F F Ag Ag F F Au Au F F F F F F Ag Ag F F Au Au F F F F F F Ag Ag F F Au Au F F F F F F Ag Ag F F Au Au F F F F F F Ag Ag F F Au Au F F F F F F Ag Ag F F Au Au F F F F F F Ag Ag F F Au Au F F F F F F Ag Ag F F Au Au F F F F F F Ag Al Ti C Ti Al Ti C Ti Al Ti C Ti Al Ti C Ti Al Ti C Ti Al Ti C Ti Al Ti C Ti Al Ti C Ti Al Ti C Ti Al Ti C Ti Al Ti C Ti Al Ti C Ti Al Ti C Ti Al Ti C Ti Al Ti C Ti Al Ti C Ti Al Ti C Ti Al Ti C Ti Al Ti C Ti Al Ti C Ti Al Ti C Ti Al Ti C Ti", "substrate_atoms": 144, "positions_from_the_learned_potential_A": [[-4.18, 7.97, 6.96], [-6.34, 7.35, 7.13], [-0.03, 2.22, 7.14], [-7.53, 8.0, 8.54], [-5.16, 11.2, 8.82], [-3.51, 6.7, 8.83], [-4.81, 9.3, 8.81], [1.65, 4.41, 8.8], [-1.27, 5.17, 8.81], [0.03, 2.29, 9.96], [-6.36, 7.32, 9.95], [0.19, 4.8, 10.68], [-4.17, 8.01, 10.8], [-4.03, 10.4, 11.4], [2.41, 5.61, 11.4], [-5.16, 11.21, 12.77], [-7.52, 8.01, 12.77], [0.89, 3.54, 12.77], [-0.52, 6.07, 12.77], [-2.75, 7.71, 12.77], [-5.58, 8.3, 12.77], [2.42, 5.62, 14.16], [-4.05, 10.39, 14.16], [-4.17, 8.01, 14.76], [0.18, 4.8, 14.76], [-6.41, 7.19, 15.36], [0.06, 2.42, 15.36], [-7.52, 8.01, 16.75], [-5.16, 11.21, 16.75], [-3.46, 6.74, 16.75], [-4.87, 9.27, 16.75], [1.6, 4.5, 16.75], [-1.23, 5.1, 16.75], [0.06, 2.42, 18.14], [-6.41, 7.19, 18.14], [0.18, 4.8, 18.74], [-4.17, 8.01, 18.74], [-4.05, 10.39, 19.33], [2.42, 5.62, 19.33], [-5.16, 11.21, 20.72], [-7.52, 8.01, 20.72], [0.89, 3.54, 20.72], [-0.52, 6.07, 20.72], [-2.75, 7.71, 20.72], [-5.58, 8.3, 20.72], [2.42, 5.62, 22.11], [-4.05, 10.39, 22.11], [-4.17, 8.01, 22.71], [0.18, 4.8, 22.71], [-6.41, 7.19, 23.31], [0.06, 2.42, 23.31], [-7.52, 8.01, 24.7], [-5.16, 11.21, 24.7], [-3.46, 6.74, 24.7], [-4.87, 9.27, 24.7], [1.6, 4.5, 24.7], [-1.23, 5.1, 24.7], [0.05, 2.4, 26.07], [-6.33, 7.09, 25.93], [0.24, 4.74, 26.72], [-4.2, 8.07, 26.85], [-3.73, 10.12, 28.02], [0.6, 7.03, 28.71], [-5.39, 10.74, 29.89], [-7.81, 6.99, 28.22], [1.73, 4.01, 28.31], [0.42, 5.59, 30.84], [-2.33, 6.67, 30.84], [-5.94, 7.63, 28.46], [2.93, 7.35, 30.8], [-5.08, 7.77, 30.84], [0.63, 2.83, 29.8], [2.53, 7.97, 6.96], [0.37, 7.35, 7.13], [-2.03, 8.62, 7.14], [-0.82, 8.0, 8.54], [-3.17, 4.79, 8.82], [3.2, 6.7, 8.83], [-2.82, 2.89, 8.81], [-5.06, 4.41, 8.8], [-3.26, 11.57, 8.81], [-1.96, 8.7, 9.96], [0.34, 7.32, 9.95], [-6.52, 4.8, 10.68], [-2.18, 1.6, 10.8], [-2.04, 4.0, 11.4], [-4.3, 5.61, 11.4], [-3.17, 4.8, 12.77], [-0.81, 8.01, 12.77], [-1.1, 9.95, 12.77], [-7.23, 6.07, 12.77], [-0.76, 1.3, 12.77], [1.12, 8.3, 12.77], [-4.29, 5.62, 14.16], [-2.06, 3.98, 14.16], [2.54, 8.01, 14.76], [-6.52, 4.8, 14.76], [0.3, 7.19, 15.36], [-1.93, 8.83, 15.36], [-0.81, 8.01, 16.75], [-3.17, 4.8, 16.75], [3.25, 6.74, 16.75], [-2.88, 2.86, 16.75], [-5.11, 4.5, 16.75], [-3.23, 11.51, 16.75], [-1.93, 8.83, 18.14], [0.3, 7.19, 18.14], [-6.52, 4.8, 18.74], [-2.17, 1.6, 18.74], [-2.06, 3.98, 19.33], [-4.29, 5.62, 19.33], [-3.17, 4.8, 20.72], [-0.81, 8.01, 20.72], [-1.1, 9.95, 20.72], [-7.23, 6.07, 20.72], [-0.76, 1.3, 20.72], [1.12, 8.3, 20.72], [-4.29, 5.62, 22.11], [-2.06, 3.98, 22.11], [2.54, 8.01, 22.71], [-6.52, 4.8, 22.71], [0.3, 7.19, 23.31], [-1.93, 8.83, 23.31], [-0.81, 8.01, 24.7], [-3.17, 4.8, 24.7], [3.25, 6.74, 24.7], [-2.88, 2.86, 24.7], [-5.11, 4.5, 24.7], [-3.23, 11.51, 24.7], [-1.92, 8.81, 26.11], [0.39, 7.14, 25.96], [-1.94, 11.22, 26.75], [2.47, 7.79, 26.81], [-1.39, 3.16, 28.42], [-3.06, 6.03, 27.61], [-3.39, 3.44, 28.33], [-1.23, 6.57, 28.16], [-0.69, 10.12, 28.41], [-7.52, 6.08, 30.82], [3.72, 6.33, 28.21], [0.19, 8.47, 30.84], [-4.78, 5.03, 30.83], [-2.07, 3.86, 30.86], [-2.54, 9.64, 29.8], [-2.61, 9.63, 43.44], [-4.36, 9.44, 41.19], [-3.32, 8.07, 40.02], [-2.58, 9.63, 38.86], [-4.33, 9.43, 36.6], [-2.59, 9.63, 34.32], [-3.33, 8.08, 33.18], [-4.38, 9.42, 31.94], [-7.62, 6.14, 43.44], [4.04, 5.94, 41.19], [-3.62, 10.99, 40.02], [-7.59, 6.13, 38.86], [4.07, 5.94, 36.6], [-7.6, 6.14, 34.31], [-3.62, 10.99, 33.14], [4.05, 5.94, 31.93], [-5.12, 7.88, 43.44], [-6.87, 7.69, 41.19], [-5.83, 6.33, 40.02], [-5.09, 7.88, 38.86], [-6.84, 7.69, 36.6], [-5.09, 7.9, 34.33], [-5.84, 6.33, 33.2], [-6.86, 7.69, 31.94], [2.99, 7.3, 43.44], [1.24, 7.11, 41.19], [2.28, 5.75, 40.02], [3.02, 7.3, 38.86], [1.27, 7.1, 36.6], [3.03, 7.29, 34.32], [2.29, 5.75, 33.14], [1.23, 7.12, 32.0], [0.78, 2.64, 43.44], [-0.97, 2.45, 41.19], [0.07, 1.09, 40.02], [0.81, 2.64, 38.86], [-0.94, 2.45, 36.6], [0.82, 2.64, 34.29], [0.07, 1.09, 33.13], [-1.0, 2.45, 31.99], [-5.42, 10.8, 43.44], [1.54, 4.2, 41.19], [-6.12, 9.24, 40.02], [-5.38, 10.79, 38.86], [1.56, 4.19, 36.6], [-5.37, 10.79, 34.29], [-6.13, 9.25, 33.13], [1.52, 4.23, 31.96], [0.19, 8.47, 43.44], [-1.56, 8.27, 41.19], [-0.52, 6.91, 40.02], [0.22, 8.46, 38.86], [-1.53, 8.27, 36.6], [0.22, 8.46, 34.35], [-0.53, 6.92, 33.21], [-1.56, 8.27, 32.01], [-2.02, 3.81, 43.44], [-3.77, 3.61, 41.19], [-2.73, 2.25, 40.02], [-1.99, 3.81, 38.86], [-3.74, 3.61, 36.6], [-1.98, 3.8, 34.35], [-2.74, 2.25, 33.2], [-3.78, 3.62, 32.04], [0.48, 5.56, 43.44], [-1.26, 5.36, 41.19], [-0.22, 4.0, 40.02], [0.52, 5.55, 38.86], [-1.24, 5.36, 36.6], [0.53, 5.55, 34.33], [-0.22, 4.0, 33.18], [-1.26, 5.36, 32.05], [-4.82, 4.97, 43.44], [-1.86, 11.18, 41.19], [-0.82, 9.82, 40.02], [-4.79, 4.97, 38.86], [-1.83, 11.18, 36.6], [-4.8, 4.97, 34.36], [-0.82, 9.81, 33.2], [-1.83, 11.18, 32.02], [-2.32, 6.72, 43.44], [-4.07, 6.52, 41.19], [-3.03, 5.16, 40.02], [-2.28, 6.72, 38.86], [-4.04, 6.52, 36.6], [-2.29, 6.72, 34.36], [-3.03, 5.16, 33.23], [-4.05, 6.52, 32.06]], "relaxed_positions_A": [[-4.18, 7.97, 6.96], [-6.34, 7.35, 7.13], [-0.03, 2.22, 7.14], [-7.53, 8.0, 8.54], [-5.16, 11.2, 8.82], [-3.51, 6.7, 8.83], [-4.81, 9.3, 8.81], [1.65, 4.41, 8.8], [-1.27, 5.17, 8.81], [0.03, 2.29, 9.96], [-6.36, 7.32, 9.95], [0.19, 4.8, 10.68], [-4.17, 8.01, 10.8], [-4.03, 10.4, 11.4], [2.41, 5.61, 11.4], [-5.16, 11.21, 12.77], [-7.52, 8.01, 12.77], [0.89, 3.54, 12.77], [-0.52, 6.07, 12.77], [-2.75, 7.71, 12.77], [-5.58, 8.3, 12.77], [2.42, 5.62, 14.16], [-4.05, 10.39, 14.16], [-4.17, 8.01, 14.76], [0.18, 4.8, 14.76], [-6.41, 7.19, 15.36], [0.06, 2.42, 15.36], [-7.52, 8.01, 16.75], [-5.16, 11.21, 16.75], [-3.46, 6.74, 16.75], [-4.87, 9.27, 16.75], [1.6, 4.5, 16.75], [-1.23, 5.1, 16.75], [0.06, 2.42, 18.14], [-6.41, 7.19, 18.14], [0.18, 4.8, 18.74], [-4.17, 8.01, 18.74], [-4.05, 10.39, 19.33], [2.42, 5.62, 19.33], [-5.16, 11.21, 20.72], [-7.52, 8.01, 20.72], [0.89, 3.54, 20.72], [-0.52, 6.07, 20.72], [-2.75, 7.71, 20.72], [-5.58, 8.3, 20.72], [2.42, 5.62, 22.11], [-4.05, 10.39, 22.11], [-4.17, 8.01, 22.71], [0.18, 4.8, 22.71], [-6.41, 7.19, 23.31], [0.06, 2.42, 23.31], [-7.52, 8.01, 24.7], [-5.16, 11.21, 24.7], [-3.46, 6.74, 24.7], [-4.87, 9.27, 24.7], [1.6, 4.5, 24.7], [-1.23, 5.1, 24.7], [0.06, 2.43, 26.07], [-6.33, 7.13, 25.98], [0.26, 4.91, 26.8], [-4.39, 8.1, 26.81], [-3.75, 10.01, 28.02], [0.97, 7.13, 28.58], [-5.36, 10.72, 29.79], [-8.18, 6.68, 28.12], [1.82, 3.86, 28.15], [0.49, 5.55, 30.74], [-2.25, 6.58, 30.79], [-6.38, 7.36, 28.61], [3.02, 7.32, 30.7], [-4.97, 7.74, 30.73], [0.77, 2.64, 29.67], [2.53, 7.97, 6.96], [0.37, 7.35, 7.13], [-2.03, 8.62, 7.14], [-0.82, 8.0, 8.54], [-3.17, 4.79, 8.82], [3.2, 6.7, 8.83], [-2.82, 2.89, 8.81], [-5.06, 4.41, 8.8], [-3.26, 11.57, 8.81], [-1.96, 8.7, 9.96], [0.34, 7.32, 9.95], [-6.52, 4.8, 10.68], [-2.18, 1.6, 10.8], [-2.04, 4.0, 11.4], [-4.3, 5.61, 11.4], [-3.17, 4.8, 12.77], [-0.81, 8.01, 12.77], [-1.1, 9.95, 12.77], [-7.23, 6.07, 12.77], [-0.76, 1.3, 12.77], [1.12, 8.3, 12.77], [-4.29, 5.62, 14.16], [-2.06, 3.98, 14.16], [2.54, 8.01, 14.76], [-6.52, 4.8, 14.76], [0.3, 7.19, 15.36], [-1.93, 8.83, 15.36], [-0.81, 8.01, 16.75], [-3.17, 4.8, 16.75], [3.25, 6.74, 16.75], [-2.88, 2.86, 16.75], [-5.11, 4.5, 16.75], [-3.23, 11.51, 16.75], [-1.93, 8.83, 18.14], [0.3, 7.19, 18.14], [-6.52, 4.8, 18.74], [-2.17, 1.6, 18.74], [-2.06, 3.98, 19.33], [-4.29, 5.62, 19.33], [-3.17, 4.8, 20.72], [-0.81, 8.01, 20.72], [-1.1, 9.95, 20.72], [-7.23, 6.07, 20.72], [-0.76, 1.3, 20.72], [1.12, 8.3, 20.72], [-4.29, 5.62, 22.11], [-2.06, 3.98, 22.11], [2.54, 8.01, 22.71], [-6.52, 4.8, 22.71], [0.3, 7.19, 23.31], [-1.93, 8.83, 23.31], [-0.81, 8.01, 24.7], [-3.17, 4.8, 24.7], [3.25, 6.74, 24.7], [-2.88, 2.86, 24.7], [-5.11, 4.5, 24.7], [-3.23, 11.51, 24.7], [-1.94, 8.81, 26.07], [0.39, 7.15, 25.97], [-1.98, 11.18, 26.68], [2.51, 7.97, 26.77], [-1.24, 3.62, 28.2], [-2.99, 6.98, 28.25], [-3.24, 3.78, 28.13], [-1.0, 7.09, 28.35], [-0.53, 10.27, 28.26], [-7.41, 6.07, 30.72], [3.44, 5.97, 27.7], [0.32, 8.45, 30.76], [-4.69, 4.94, 30.74], [-1.98, 3.78, 30.77], [-2.42, 9.48, 29.68], [-2.49, 9.58, 43.34], [-4.24, 9.39, 41.09], [-3.2, 8.03, 39.92], [-2.46, 9.58, 38.76], [-4.21, 9.39, 36.49], [-2.5, 9.58, 34.21], [-3.23, 8.03, 33.06], [-4.28, 9.37, 31.82], [-7.5, 6.09, 43.34], [4.16, 5.9, 41.09], [-3.5, 10.94, 39.92], [-7.47, 6.09, 38.76], [4.19, 5.89, 36.49], [-7.51, 6.08, 34.22], [-3.53, 10.94, 33.01], [4.15, 5.89, 31.82], [-5.0, 7.84, 43.34], [-6.74, 7.64, 41.09], [-5.7, 6.28, 39.92], [-4.96, 7.83, 38.76], [-6.72, 7.64, 36.49], [-5.0, 7.84, 34.23], [-5.75, 6.28, 33.07], [-6.76, 7.65, 31.85], [3.11, 7.26, 43.34], [1.36, 7.06, 41.09], [2.4, 5.7, 39.92], [3.14, 7.25, 38.76], [1.39, 7.06, 36.49], [3.13, 7.24, 34.22], [2.38, 5.69, 33.02], [1.33, 7.06, 31.91], [0.9, 2.6, 43.34], [-0.85, 2.4, 41.09], [0.19, 1.04, 39.92], [0.93, 2.6, 38.76], [-0.82, 2.4, 36.49], [0.91, 2.58, 34.2], [0.17, 1.03, 33.03], [-0.89, 2.4, 31.89], [-5.29, 10.75, 43.34], [1.66, 4.15, 41.09], [-6.0, 9.19, 39.92], [-5.26, 10.75, 38.76], [1.69, 4.15, 36.49], [-5.28, 10.74, 34.19], [-6.02, 9.19, 33.02], [1.61, 4.17, 31.84], [0.31, 8.42, 43.34], [-1.44, 8.22, 41.09], [-0.4, 6.86, 39.92], [0.34, 8.42, 38.76], [-1.41, 8.22, 36.49], [0.31, 8.41, 34.26], [-0.43, 6.86, 33.09], [-1.46, 8.21, 31.9], [-1.9, 3.76, 43.34], [-3.65, 3.57, 41.09], [-2.61, 2.21, 39.92], [-1.87, 3.76, 38.76], [-3.62, 3.56, 36.49], [-1.89, 3.75, 34.26], [-2.64, 2.2, 33.09], [-3.69, 3.56, 31.96], [0.61, 5.51, 43.34], [-1.14, 5.31, 41.09], [-0.1, 3.95, 39.92], [0.64, 5.51, 38.76], [-1.12, 5.31, 36.49], [0.63, 5.5, 34.24], [-0.13, 3.94, 33.07], [-1.17, 5.29, 31.96], [-4.7, 4.93, 43.34], [-1.73, 11.14, 41.09], [-0.69, 9.78, 39.92], [-4.67, 4.92, 38.76], [-1.71, 11.13, 36.49], [-4.71, 4.92, 34.26], [-0.73, 9.76, 33.09], [-1.75, 11.12, 31.89], [-2.2, 6.67, 43.34], [-3.94, 6.48, 41.09], [-2.9, 5.12, 39.92], [-2.16, 6.67, 38.76], [-3.92, 6.48, 36.49], [-2.19, 6.67, 34.26], [-2.94, 5.11, 33.12], [-3.96, 6.46, 31.95]], "largest_force_eV_per_A": 0.046}, "notes_on_the_results": {"warnings": ["AgAuF₄'s bare levels, and so the dipole, are those of its partly filled plane, and may be far from a real surface's. So may the line-up, where the crystals hardly bond.", "The joined cell has rearranged, moving an atom of F in AgAuF₄ by 2.9 Å, and another search could end elsewhere.", "The crystals have begun to react or mix, and the values include that. These atoms have lost at least half of their shortest bonds to their own crystal, and are bonded to the other: 1 Au of AgAuF₄ (from F to Ti) and 8 F of AgAuF₄ (from Au to Ti)."]}, "run_times": ["structure search with the learned potential PET-MAD and D3 (232 atoms): 967 s on 16 vCPUs (AMD EPYC).", "r²SCAN+rVV10 potentials and edges of a bulk crystal in our DFT code (12 atoms): 5 s on 16 vCPUs (AMD EPYC).", "HSE06 band edges of a bulk crystal in our DFT code (12 atoms): 8 s on 16 vCPUs (AMD EPYC).", "r²SCAN+rVV10 relaxation of a slab in our DFT code, 3 runs (88 to 232 atoms): 62 to 2,806 s each on 16 vCPUs (Intel Xeon).", "r²SCAN+rVV10 single point of a slab in our DFT code (232 atoms): 445 s on 60 vCPUs (AMD EPYC).", "r²SCAN+rVV10 single point of a slab in our DFT code, 2 runs (88 to 144 atoms): 34 to 308 s each on 16 vCPUs (Intel Xeon)."]}